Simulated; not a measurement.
{"reaction": "MoOF4 + SiH3NHSiH3 → Mo(N(SiH3)2)(OH)F4", "site": "SiH3NHSiH3 stands for an imide bridge. The surface is silicon nitride.", "what": "Addition across Mo=O. It breaks H–N, and makes Mo–N and H–O.", "about": "In area-selective deposition, unwanted growth often starts at a few sites or flaws of the surface that should stay bare. This is one first reaction at such a site, of a precursor, a fragment of one, an inhibitor, a co-reactant or a by-product. The second reactant is a small molecule that stands for one site of a surface, and its other groups only cap the bonds that would go on into the solid. It's free in the gas, so it lacks the solid's stiffness, crowding and neighbouring sites, and a cap that bends round and binds can set a value or a trend. Each molecule is taken as a monomer, though some dimerise, as many of Al's do. The entropies and rates are those of two free molecules, so they don't give a chance of sticking to a surface. The reaction was listed by rule, so the same pair may react faster in another way, and its molecules may never have been made. A complex may be held by a cap, and needn't be the lowest. Formulas show which atoms were joined at the start, and no multiple bonds.", "method": {"program": "PySCF 2.15.1, in Gaussian basis sets with density fitting. Elements beyond Kr have scalar-relativistic core potentials, and lighter ones no relativity.", "search": "The learned potential OrbMol-v2 searched each molecule's shapes, conformers and spins. It sought the path from random guesses with the bonds half made, and by drawing the free molecules together, and followed each saddle down on both sides. Isomers of one complex are taken to interconvert freely.", "structures": "The lowest few forms of each molecule and the lowest path's saddles were relaxed in ωB97X-D3(BJ), in def2-TZVP with def2-SVP on C and H. So were that path's intermediates, and the reactants' complex and the deepest one where the potential binds them by over 34 kJ/mol, in one whole spin. That functional also gave the harmonic vibrations (by finite differences), the dipoles, the Mayer bond orders and the Hirshfeld charges, whose free atoms are spherical, spin-restricted Hartree–Fock ones.", "energies": "Single points on those structures in def2-TZVPD, with no counterpoise correction. ωB97M-V is the main method, and each molecule has the spin that is lowest in it. Open shells are unrestricted, and so is a singlet saddle, pair's complex or molecule with a partly filled d shell, where ωB97X-D3(BJ) finds that lower. Those states were tested for stability only in that functional, from which the others start. The d⁰ molecules of Cr, Ru and Os were tested too, unless a doubt says otherwise, but are taken as open shells only where all four functionals prefer that by 8 kJ/mol or more, since exact exchange favours it. Other singlet molecules are restricted and untested. r²SCAN has no exact exchange, and usually puts barriers too low. Spin–orbit coupling is left out, but for the levels of free O, OH and halogen atoms, which are from separate first-order PBE0 runs in our DFT code.", "CCSD(T)": "On restricted Hartree–Fock orbitals with a frozen core, in def2-TZVPP, plus MP2's change on going to def2-QZVPP. It isn't extrapolated to a complete basis. Transition metals' outer s and p shells, and the d shells of Ga to Br and In to I, are correlated in these valence bases with no counterpoise correction, which overbinds their saddles and complexes (by up to 26 kJ/mol, or 39%, in a few tests in MP2).", "thermal_terms": "Ideal gases at 1 bar, of rigid rotors with unscaled harmonic vibrations, each in one conformer. The entropy of modes under about 100 cm⁻¹ is damped by Grimme's formula. All the methods share these terms.", "rates": "Transition-state theory from the free reactants over each saddle, with Eckart's tunnelling. That is in series with their meeting, as hard spheres 5 Å across, and with the products' parting, by detailed balance with such a meeting (or for a single product, with its falling apart at kT/h). They're forward rates, in the limit of high pressure, with any complex in a steady state. An error of 10 kJ/mol changes one eightfold at 300 °C. The shared entropies' error can be tenfold too, and isn't in the spread."}, "known_errors": ["Against measurements on small molecules, ωB97M-V missed three of our five marks. Its reaction enthalpies are off by 7 kJ/mol on average (8%) in 27 cases with no transition metal, which passed, and by 20 (24%) in 14 with one, which missed. Its 16 rates of abstraction are off threefold on average, which passed. Its 12 other rates are off twentyfold, and their changes between like cases by 106%, which missed. The worst are its only two of transition metals: Ti(NMe2)4 with NH3 is ten million times too slow, for no known reason, and Fe(CO)4 with H2, which changes spin, 20,000 times too fast. Its 20 activation energies are off by 7 kJ/mol (42%), which missed. In that order CCSD(T), which lacks that Ti case, is off by 6%, 16%, elevenfold, eightfold and 21%. Four more cases have no calculated rate. Nearly all the rates are of silanes and germanes, and none is of Mo, W, Ru, Rh or Ir, nor of an exchange between centres, a silylation, an addition to an oxo or a transfer of O.", "In 47 random cases with a rate, most of them small, a separate search from other random starts gave one over ten times higher in 1 (2%), by 300,000 times, and over ten times lower in 2.", "DFT refines only the potential's lowest saddle for a stage, unless that fails. ", "No site's model was checked against a measurement on a surface. So a small difference between two sites may be chance."], "molecules": {"MoOF4": {"spin": "singlet", "charges_e": ["Mo +1.13"], "dipole_D": 0.24, "symmetry_number": 4}, "SiH3NHSiH3": {"spin": "singlet", "reacting_bonds": ["H–N 1.01 Å, order 0.91"], "dipole_D": 0.92, "symmetry_number": 2}, "Mo(N(SiH3)2)(OH)F4": {"spin": "singlet", "reacting_bonds": ["Mo–N 1.88 Å, order 1.22", "H–O 0.97 Å, order 0.92"], "charges_e": ["Mo +1.05"], "dipole_D": 4.03, "symmetry_number": 1}}, "the_parted_bond_in_the_product": "H–N 3.64 Å, order 0.00", "reaction_enthalpy_at_298_K_kJ_mol": {"ωB97M-V": 59.9, "PW6B95-D3(BJ)": 49.4, "PBE0-D3(BJ)": 52.8, "r²SCAN-D4": 37.3, "CCSD(T)": 62.5, "range": "25.2 kJ/mol, 48% of their mean size", "signs": "agree"}, "of_which_zero_point_kJ_mol": 3.8, "reaction_entropy_at_298_K_J_mol_K": -167.3, "ωB97M-V_reaction_free_energy_at_1_bar_kJ_mol": {"100 °C": 122.6, "200 °C": 139.4, "300 °C": 155.9, "400 °C": 172.1}, "paths": [{"whole_spin": "singlet", "tries": 128, "path": "The lowest found. A lower one may exist.", "stages": [{"saddle_between": "the reactants' complex and the product, by descents on the potential, whose saddle is like this one", "imaginary_mode_cm-1": "1129i", "enthalpy_over_the_free_reactants_at_298_K_kJ_mol": {"ωB97M-V": 148.5, "PW6B95-D3(BJ)": 142.3, "PBE0-D3(BJ)": 137.2, "r²SCAN-D4": 121.2, "CCSD(T)": 149.0, "range": "27.8 kJ/mol, 20% of their mean size", "signs": "agree"}, "of_which_zero_point_kJ_mol": -3.5, "entropy_at_298_K_J_mol_K": -181.7, "parting": ["H–N 1.49 Å, order 0.22"], "forming": ["Mo–N 2.13 Å, order 0.74", "H–O 1.09 Å, order 0.66"], "charge_on_the_first_reactants_atoms_e": 0.05, "structure_Å": "Mo 0.00 0.00 0.00; F 0.30 -0.38 1.76; F -0.35 0.86 -1.60; F 1.37 1.22 0.22; F -1.64 0.69 0.47; O -0.53 -1.65 -0.40; Si 1.73 -0.77 -2.73; H 2.87 -1.61 -3.18; H 0.48 -1.23 -3.37; H 2.01 0.65 -3.07; N 1.60 -1.00 -0.99; H 0.45 -1.92 -0.78; Si 3.16 -1.04 -0.17; H 3.81 -2.32 -0.55; H 4.02 0.08 -0.60; H 2.94 -1.00 1.29"}]}], "rates": {"°C": [100, 200, 300, 400], "log10_rate_constant_cm3_per_molecule_and_s": {"ωB97M-V": [-36.3, -31.9, -28.9, -26.8], "PW6B95-D3(BJ)": [-35.4, -31.2, -28.3, -26.3], "PBE0-D3(BJ)": [-34.7, -30.6, -27.9, -25.9], "r²SCAN-D4": [-32.5, -28.8, -26.4, -24.7], "CCSD(T)": [-36.4, -31.9, -29.0, -26.8], "range": [3.9, 3.1, 2.6, 2.1]}, "ωB97M-V_log10_chance_per_collision": [-26.8, -22.4, -19.5, -17.4], "ωB97M-V_limited_at_300_°C_by": "a saddle", "ωB97M-V_tunnelling_factor_at_the_highest_saddle": [2.5, 1.7, 1.4, 1.3]}, "run_times": ["search over shapes, conformers and spins, with the learned potential OrbMol-v2, 3 runs (6 to 16 atoms): 15 to 75 s each on 4 vCPUs (AMD EPYC).", "ωB97X-D3(BJ) relaxations and vibrations, and single points in four functionals, in PySCF (6 atoms): 175 s on 8 vCPUs (AMD EPYC).", "ωB97X-D3(BJ) relaxations and vibrations, and single points in four functionals, in PySCF (10 atoms): 154 s on 4 vCPUs (Intel Xeon).", "ωB97X-D3(BJ) relaxations and vibrations, and single points in four functionals, in PySCF (16 atoms): 3,194 s on 16 vCPUs (AMD EPYC).", "search for a reaction's path, with the learned potential OrbMol-v2, 2 runs (16 atoms): 339 to 368 s each on 16 vCPUs (AMD EPYC).", "ωB97X-D3(BJ) saddle search and vibrations, and single points in four functionals, in PySCF (16 atoms): 989 s on 16 vCPUs (AMD EPYC).", "CCSD(T) in a triple-zeta basis, and MP2 in that and a quadruple-zeta one, in PySCF, 2 runs (16 atoms): 6,257 to 12,351 s each on 32 vCPUs (Intel Xeon).", "CCSD(T) in a triple-zeta basis, and MP2 in that and a quadruple-zeta one, in PySCF, 2 runs (6 to 10 atoms): 98 to 485 s each on 8 vCPUs (AMD EPYC)."]}